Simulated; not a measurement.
{"property": "energy of a planar fault", "host": "ZnTe", "host_structure": "zinc-blende", "fault": "antiphase boundary on (1 1 0)", "condition": "10×10²⁰ free holes per cm³", "series": ["The antiphase boundary on (1 1 0) in zinc-blende ZnTe, by free carriers"], "definition": "The energy is the excess over the perfect crystal, for each unit of the fault's area. The two elements change places across the boundary, so that as built like atoms bond, as many of each. As it relaxed, its two sides moved 0.2 Å sideways from the ideal structure's. The carriers have a uniform background of opposite charge in place of dopants, in the neutral crystal's lattice. The smearing weakens their binding, and a deep level can draw only on the carriers of this short cell.", "method": "r²SCAN, with plane waves and PAW, in a periodic cell of 56 atoms with no vacuum, and two boundaries in its 61 Å. Its structure was searched for in the unstrained neutral crystal. The learned potential PET-MAD relaxed 4 shaken starts, and 4 in cells doubled in the plane. r²SCAN relaxed the ideal structure, the potential's lowest and a shake of the best, with the atoms and the cell's third vector free. No atom was added or removed. The best was then shaken and relaxed again with the free carriers, so a quite different form that this favours would be missed. The plane waves faded out smoothly about a cutoff of 360 eV, with Gaussian smearing of 0.1 eV, and energies are taken to zero width. It was relaxed on 12×9×1 k-points, and its energy is on 23×17×2. The DFT code's search for lower electronic states ran on each final structure, on the coarser mesh, and included magnetic ones. HSE06, PBEsol and LDA repeated it as single points on r²SCAN's structures, at 300, 300 and 300 eV. The structures were scaled by 0.992 for PBEsol and 0.981 for LDA, which brings the pure host to that functional's own volume. HSE06 took the coarser mesh, and its energies add r²SCAN's change from that to the finer one. There is no spin–orbit coupling, and no vibration or temperature. Neighbours are listed out to 3.23 Å, or to 1.22 times the nearest one's distance if that is more.", "known_errors": "Boundaries of this sort haven't been checked against measurements. Cells half as long again moved 14 faults' energies by 1.2 mJ/m² (0.5%) on average, and at most by 9 (2.5%). A search with about three times the starts changed none of 19 boundaries drawn at random. The effect of strain or of carriers hasn't been checked against measurements.", "fault_energy_mJ_per_m2": {"r2SCAN": 978, "HSE06": 987, "PBEsol": 899, "LDA": 939}, "agreement": "The methods agree on the sign. They span 88, or 9% of their mean size.", "at_the_fault_r2SCAN": {"energy_for_each_cell_of_the_plane_meV": 1613.3, "area_of_that_cell_ang2": 26.43, "on_the_coarser_mesh_mJ_per_m2": 979, "expansion_along_the_normal_ang": 0.062, "nearest_inequivalent_atoms": [{"element": "Zn", "height_ang": -5.49, "neighbours_ang": "1 Te at 2.616, 2 Te at 2.640, 1 Te at 2.682", "bader_charge_e": 0.61}, {"element": "Te", "height_ang": -5.42, "neighbours_ang": "1 Zn at 2.616, 2 Zn at 2.640, 1 Zn at 2.690", "bader_charge_e": -0.56}, {"element": "Zn", "height_ang": -3.35, "neighbours_ang": "1 Te at 2.616, 2 Te at 2.628, 1 Te at 2.753", "bader_charge_e": 0.6}, {"element": "Te", "height_ang": -3.27, "neighbours_ang": "2 Zn at 2.628, 1 Zn at 2.650, 1 Zn at 2.682", "bader_charge_e": -0.56}, {"element": "Te", "height_ang": -1.19, "neighbours_ang": "2 Zn at 2.704, 1 Zn at 2.753, 1 Te at 2.798", "bader_charge_e": -0.26}, {"element": "Zn", "height_ang": -0.96, "neighbours_ang": "1 Zn at 2.390, 1 Te at 2.650, 2 Te at 2.704", "bader_charge_e": 0.37}]}, "perfect_crystal_r2SCAN": {"space_group": "F-43m (216)", "unstrained_cell_to_which_the_indices_refer": {"a_ang": 6.114, "b_ang": 6.114, "c_ang": 6.114, "alpha": 90.0, "beta": 90.0, "gamma": 90.0}, "bulk_modulus_at_fixed_shape_and_sites_GPa": 50, "unstrained_gap_eV": 1.8, "atoms": [{"element": "Zn", "neighbours_ang": "4 Te at 2.648", "bader_charge_e": 0.61}, {"element": "Te", "neighbours_ang": "4 Zn at 2.648", "bader_charge_e": -0.56}]}, "structure_r2SCAN": {"space_group": "Pnnm (58)", "cell_ang": [[4.323, 0.0, 0.0], [0.0, 6.114, 0.0], [0.0, 0.0, 60.652]], "atoms_ang": ["Zn 2.160 3.186 1.018", "Te -0.002 4.713 1.027", "Zn -0.002 0.131 3.178", "Te 2.160 1.655 3.185", "Zn 2.160 3.191 5.323", "Te -0.002 4.711 5.354", "Zn -0.002 0.137 7.483", "Te 2.160 1.653 7.508", "Zn 2.160 3.195 9.621", "Te -0.002 4.710 9.688", "Zn -0.002 0.199 11.754", "Te 2.160 1.690 11.840", "Zn 2.160 3.002 14.143", "Te -0.002 4.612 13.919", "Te -0.002 -0.022 16.293", "Zn 2.160 1.588 16.070", "Te 2.160 2.900 18.372", "Zn -0.002 4.391 18.458", "Te -0.002 -0.120 20.525", "Zn 2.160 1.395 20.592", "Te 2.160 2.936 22.705", "Zn -0.002 4.453 22.729", "Te -0.002 -0.121 24.858", "Zn 2.160 1.399 24.889", "Te 2.160 2.935 27.027", "Zn -0.002 4.459 27.035", "Te -0.002 -0.124 29.186", "Zn 2.160 1.404 29.194", "Te 2.160 2.934 31.353", "Zn -0.002 4.461 31.345", "Te -0.002 -0.122 33.512", "Zn 2.160 1.402 33.504", "Te 2.160 2.936 35.681", "Zn -0.002 4.456 35.650", "Te -0.002 -0.121 37.834", "Zn 2.160 1.396 37.809", "Te 2.160 2.937 40.014", "Zn -0.002 4.452 39.947", "Te -0.002 -0.157 42.167", "Zn 2.160 1.334 42.081", "Te 2.160 3.035 44.246", "Zn -0.002 4.645 44.469", "Zn -0.002 -0.055 46.396", "Te 2.160 1.554 46.619", "Zn 2.160 3.256 48.784", "Te -0.002 4.747 48.698", "Zn -0.002 0.138 50.918", "Te 2.160 1.653 50.851", "Zn 2.160 3.194 53.056", "Te -0.002 4.710 53.031", "Zn -0.002 0.133 55.215", "Te 2.160 1.654 55.184", "Zn 2.160 3.188 57.361", "Te -0.002 4.712 57.353", "Zn -0.002 0.129 59.520", "Te 2.160 1.656 59.512"]}, "notes_on_the_results": {"doubts": ["In HSE06 the DFT code warned of excitonic_instability. That is a numerical caution on a cell with little or no gap, and not a finding.", "This boundary is only metastable. In the neutral, unstrained crystal its r²SCAN energy exceeds that of two free faces on its plane."]}, "run_times": ["r²SCAN relaxation of the perfect crystal, in the DFT code (2 atoms): 9 s on 8 vCPUs (AMD EPYC).", "a search of a boundary's structures on the learned potential PET-MAD (56 atoms): 42 s on 16 vCPUs (AMD EPYC).", "r²SCAN relaxation of a fault, with single points of it and of the perfect crystal, in the DFT code (56 atoms): 2,103 s on 16 vCPUs (Intel Xeon).", "r²SCAN relaxation of a fault under its strain or carriers, with single points of it and of the perfect crystal, in the DFT code, in which at least one calculation stopped for want of memory (56 atoms): 1,685 s on 16 vCPUs (AMD EPYC).", "HSE06 single points on r²SCAN's structures, in the DFT code (56 atoms): 4,616 s on 32 vCPUs (Intel Xeon).", "PBEsol search for the perfect crystal's volume, in the DFT code (2 atoms): 5 s on 8 vCPUs (AMD EPYC).", "PBEsol single points on r²SCAN's structures, in the DFT code (56 atoms): 554 s on 32 vCPUs (Intel Xeon).", "LDA search for the perfect crystal's volume, in the DFT code (2 atoms): 3 s on 8 vCPUs (AMD EPYC).", "LDA single points on r²SCAN's structures, in the DFT code (56 atoms): 430 s on 32 vCPUs (AMD EPYC)."]}